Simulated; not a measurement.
{"formula": "FrOH·H2O", "space_group": "Cmc2_1", "property": "effective masses", "method": {"name": "r²SCAN without spin–orbit coupling or phonons, as the bare bands' conductivity masses, averaged over each edge's carriers at 300 K", "program": "The DFT code and BoltzTraP2 26.3.1"}, "notes": ["A carrier's mass is the harmonic mean over directions.", "The distance to the next band is the least at one k-point, among the states within 0.1 eV of the edge.", "Spin–orbit coupling on its heavy atoms can change the masses markedly.", "Coordinates of k are in the reciprocal axes of the conventional cell.", "The remaining notes are on the crystal's structure and ground state.", "Nearly all the compounds of Fr from which the hull is built are copies of like elements' compounds, so a missing competing phase is likelier than usual.", "The gap in r²SCAN is typically 20 to 30% too narrow, by our tests."], "caution": "Some of these results are doubtful; see the notes after them.", "structure": {"cell": {"a": 4.403, "b": 11.689, "c": 6.488}, "sites": [["Fr", "4a", 0, 0.1571, 0], ["O", "4a", 0, 0.1412, 0.4894], ["O", "4a", 0, 0.4607, 0.1121], ["H", "4a", 0, 0.4886, 0.2522], ["H", "8b", 0.1852, 0.0991, 0.541]], "relaxed_in": "r²SCAN", "starting_structure": "a guess, made by putting other elements into another crystal's structure, with its cell estimated from like compounds, by learned potentials and a fit to DFT's volumes"}, "values": {"electron_mass_mₑ": 0.36, "electron_masses_by_direction_mₑ": {"along a": 0.35, "along c": 0.37, "along b": 0.38}, "electron_density_of_states_mass_mₑ": 0.36, "effective_density_of_conduction_states_at_300_K_per_cm3": 5.4e+18, "conduction_bottom_at": "Γ", "distance_to_the_next_conduction_band_eV": 1.98, "hole_mass_mₑ": 14, "hole_masses_by_direction_mₑ": {"along a": 8.1, "along c": 21, "along b": 26}, "hole_density_of_states_mass_mₑ": 22, "effective_density_of_valence_states_at_300_K_per_cm3": 2.6e+21, "valence_top_at": "Γ", "distance_to_the_next_valence_band_eV": 0.0}, "ground_state": {"method": "r²SCAN", "program": "dft", "energy_above_hull_meV_per_atom": 9, "magnetic_order": "none"}, "notes_on_the_results": {"notes": ["With spin–orbit coupling the valence top is at a point near k = (0.47, 0.01, 0.46), so the holes' masses may differ from these.", "The remaining notes are on the crystal's structure and ground state.", "The crystal lies 9 meV per atom above another structure of this formula, one built by analogy with a form of CsO₂H₃, in space group Amm2."], "on_the_method": {"known_error": "We have no test on bands as narrow as its holes', whose masses depend strongly on the functional, and whose real carriers often hop as small polarons, while in our tests the electrons' masses of 12 semiconductors were 8% off HSE06's."}}, "run_times": {"this_property": ["r²SCAN single point with band energies, 2 runs (12 atoms, 72 k-points): 18 s (bands at 70 k-points) and 19 s (bands at 39 k-points) on 4 vCPUs (Intel Xeon).", "r²SCAN single point with band energies, 4 runs (12 atoms, 72 k-points): from 9 s (bands at 135 k-points) to 24 s (bands at 320 k-points) on 16 vCPUs (Intel Xeon), summing to 73 s.", "BoltzTraP2, band interpolation and Boltzmann transport (12 atoms, 5 bands, 498 irreducible k-points): 20 s on 4 vCPUs (AMD EPYC).", "Together these used 23 vCPU-minutes."]}}